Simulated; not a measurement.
{"material": "I-42d CdSiAs₂(110) on I-42d ZnCN₂(100)", "family": "junctions of semiconductors and insulators", "design": {"substrate": "ZnCN2", "film": "CdSiAs2", "fit": 1}, "method": "One abrupt interface between two stoichiometric slabs in vacuum, at 0 K, with the film strained to the substrate. Indices are on the axes of each space group's standard setting. Each crystal was relaxed beforehand in r²SCAN+rVV10 in VASP. The learned potential PET-MAD ranked its faces and endings, and with D3 chose the arrangement, and but for magnetic metals and some other magnets set the film's thinning and inner displacements and each slab's far face, which DFT holds as they are. r²SCAN+rVV10 in our DFT code (PAW, 480 eV, dipole correction) relaxed up to 6 Å on each side of the interface, and the same atoms of each slab alone, for up to three pairs of endings. The values are those of the pair with the highest work of separation less the cost of its two cuts, which is the potential's less what the bare slabs gain in DFT. Band edges are those of the unstrained bulk crystals in HSE06, plus any spin–orbit shift from r²SCAN in VASP, lined up by the atoms' potentials in each slab's middle, and followed to the interface along any field there.", "check_against_measurements": {"summary": "The valence offsets were compared with published measurements on 103 pairs, whatever face was measured, and the conduction offsets on 40, many of them derived from measured gaps. They were 0.91 and 0.93 eV off (root mean square). Half of the valence offsets were within 0.38 eV, but 19 missed by over 1 eV, and the worst by 3.9 eV. Sorted afterwards, those with a face that is said to be made neutral by a partly filled plane, or with a warning of a field, did no better than predicting no change, and those with a gap of over 6 eV were about 1.2 eV off. The work and the dipole are unchecked. About a fifth of the library was added after this comparison: most of its magnets, ordered alloys and semimetals, every crystal of over 24 atoms, and those with Pr, Nd or a noble gas.", "properties": {"valence offset": {"bar": "missed, with a mean error in a change of 0.92 eV, against a bar of 0.35 and 1.76 for predicting no change", "least_change_taken_as_resolved": "0.95 eV"}, "conduction offset": {"bar": "missed, with a mean error in a change of 0.70 eV, against a bar of 0.35 and 1.42 for predicting no change", "least_change_taken_as_resolved": "0.95 eV"}}}, "known_limit": "Our DFT code often warns that a k-mesh, which is shifted off Γ, lacks the crystal's symmetry. For 107 bulk crystals with that warning, the HSE06 gaps were within 0.1 eV of VASP's. Its effect on the slabs is untested.", "warnings": ["Nothing tests how far the two crystals would react in time, or whether this interface could be grown. Other faces, endings or oxygen contents can give very different values."], "caution": "Some of these results are doubtful; see the notes after them.", "substrate": {"formula": "ZnCN2", "space_group": "I-42d", "lattice_lengths_A": [8.693, 8.693, 5.449], "face": "(100)", "cells_in_the_ending": 1, "outer_planes_before_relaxing": "N, ZnC at 0.5 Å, N at 1.0 Å, ZnCN₂ at 2.1 Å (the cut goes through a plane of Zn₂C₂, and leaves it partly filled, with ZnC)", "on_the_relaxed_bare_face": "each element's outermost atom lies at a depth of 0.0 Å for N, 0.4 Å for C and 0.7 Å for Zn", "hse06_gap_eV": 4.92, "r2scan_rvv10_gap_without_spin_orbit_coupling_eV": 3.79, "spin_orbit_coupling_included": true, "bare_ionisation_energy_eV": 7.32, "bare_electron_affinity_eV": 2.4}, "film": {"formula": "CdSiAs2", "space_group": "I-42d", "lattice_lengths_A": [5.9, 5.9, 10.918], "face": "(110)", "cells_in_the_ending": 1, "outer_planes_before_relaxing": "CdSiAs, As at 0.3 Å, CdSiAs at 2.2 Å, As at 2.4 Å", "on_the_relaxed_bare_face": "each element's outermost atom lies at a depth of 0.0 Å for As, 0.8 Å for Cd and 1.0 Å for Si", "note": "The lattice lengths are the unstrained crystal's, and the bare levels the strained film's.", "hse06_gap_eV": 1.45, "r2scan_rvv10_gap_without_spin_orbit_coupling_eV": 1.13, "spin_orbit_coupling_included": true, "bare_ionisation_energy_eV": 5.37, "bare_electron_affinity_eV": 3.92}, "fit": "2 cells of CdSiAs₂(110) on 2 of ZnCN₂(100), with [1-10] along [010], in 94.7 Å² and 248 atoms; the film is strained by +4.2% and −0.2% in the plane and −0.8% along its normal", "values": {"valence_offset_eV": 2.0, "conduction_offset_eV": -1.46, "work_of_separation_J_per_m2": 0.63, "shortest_distance_across_A": 1.73, "interface_dipole_eV": 0.06, "alignment": "straddling (type I), with the lower conduction edge in CdSiAs₂ and the higher valence edge in CdSiAs₂"}, "standard_errors": {"work_of_separation_J_per_m2": 0.01, "valence_offset_eV": 0.25, "conduction_offset_eV": 0.25, "interface_dipole_eV": 0.1, "shortest_distance_across_A": 0.01}, "definitions": {"valence_offset_eV": "The film's valence edge less the substrate's.", "conduction_offset_eV": "The film's conduction edge less the substrate's.", "work_of_separation_J_per_m2": "The energy to part the interface into two relaxed slabs, with the film still strained.", "shortest_distance_across_A": "The shortest distance between an atom of the substrate and one of the film.", "interface_dipole_eV": "How far joining raises the film's levels against the substrate's, from where a common vacuum level puts them.", "standard_errors": "Rough allowances for tied endings, a field in a slab, charge in r²SCAN's bands or a semimetal's gap on the k-mesh. They aren't statistical, and leave out the method's own error."}, "search": ["the learned potential PET-MAD, with D3's dispersion, relaxed 48 placings of 2 pairs of endings, and has a work of separation of 0.62 J/m² for this one", "ZnCN₂ ends, before relaxing and in one cell of its face, in N, ZnC at 0.5 Å, N at 1.0 Å, ZnCN₂ at 2.1 Å (the cut goes through a plane of Zn₂C₂, and leaves it partly filled, with ZnC)", "CdSiAs₂ ends, before relaxing and in one cell of its face, in CdSiAs, As at 0.3 Å, CdSiAs at 2.2 Å, As at 2.4 Å"], "other_endings": ["in the same DFT with ZnCN₂ ending in Zn, CN₂ at 1.0 Å, N₂ at 2.1 Å, Zn₂C₂ at 2.6 Å, which ranks 0.01 J/m² behind: valence offset +1.50 eV, conduction offset −1.97 eV, dipole +0.26 eV and work of separation 0.64 J/m², with a bare ionisation energy of 6.62 eV for ZnCN₂ and Si–N nearest across (its joined cell's furthest atom, of N, moved 1.73 Å; less sure, for a rearranged joined cell)", "another pair of endings ties with the first, in this ranking or in the potential's alone, so its values could have come first"], "bonding": "shortest distance across 1.73 Å (Si–N, the film's atom first); contacts within 1.17 times their covalent radii and 0.7 Å of both atoms' shortest: Si–N 1.1 per nm² at 1.73 Å, Cd–N 1.1 per nm² at 2.29 Å, As–Zn 2.1 per nm² at 2.32–2.46 Å", "structure": {"cell_A": [[0.0, 8.693, 0.0], [-10.898, 0.0, 0.0], [0.0, 0.0, 60.48]], "symbols": "N Zn C N N N C Zn Zn C N N N N Zn Zn C C N N N N C Zn Zn C N N N N Zn Zn C C N N N N C Zn Zn C N N N N Zn Zn C C N N N N C Zn Zn C N N N N Zn Zn C C N N N N C Zn Zn C N N N Zn C N N Zn C N N N C Zn Zn C N N N N Zn Zn C C N N N N C Zn Zn C N N N N Zn Zn C C N N N N C Zn Zn C N N N N Zn Zn C C N N N N C Zn Zn C N N N N Zn Zn C C N N N N C Zn Zn C N N N Zn C N As Cd Si As As Cd Si As As Cd Si As As Cd Si As As Cd Si As As Cd Si As As Cd Si As As Cd Si As As Cd Si As As Cd Si As As Cd Si As As Cd Si As As Cd Si As As Cd Si As As Cd Si As As Cd Si As As Cd Si As As Cd Si As As Cd Si As As Cd Si As As Cd Si As As Cd Si As", "substrate_atoms": 160, "positions_from_the_learned_potential_A": [[-3.61, 4.69, 7.44], [-2.0, 4.08, 8.2], [-4.7, 4.89, 7.87], [-0.4, 5.15, 8.3], [-4.32, 1.66, 9.76], [-2.08, 2.52, 9.3], [-3.24, 2.1, 9.54], [-0.49, 6.16, 9.92], [-0.59, 2.08, 10.45], [-3.33, 6.53, 10.69], [-4.44, 7.02, 10.74], [-2.23, 6.0, 10.74], [-0.92, 0.6, 11.79], [-0.41, 3.78, 11.69], [-4.73, 8.32, 12.28], [-2.03, 4.7, 12.33], [-4.76, 3.78, 12.23], [-2.02, 0.57, 12.31], [-3.66, 3.71, 12.76], [-3.12, 0.59, 12.83], [-1.8, 6.01, 13.82], [-5.02, 7.03, 13.82], [-0.68, 6.52, 13.86], [-3.41, 2.17, 14.05], [-3.41, 6.52, 14.84], [-0.68, 2.17, 15.02], [-1.8, 2.68, 15.06], [-5.02, 1.66, 15.06], [-3.65, 4.96, 16.11], [-3.16, 8.07, 16.11], [-2.04, 3.95, 16.61], [-4.77, 0.39, 16.61], [-2.04, 8.11, 16.61], [-4.77, 4.93, 16.61], [-0.93, 8.07, 17.12], [-0.43, 4.96, 17.12], [-4.52, 1.66, 18.17], [-2.29, 2.68, 18.17], [-3.41, 2.17, 18.2], [-0.68, 6.52, 18.39], [-0.68, 2.17, 19.18], [-3.41, 6.52, 19.37], [-4.52, 7.03, 19.41], [-2.29, 6.01, 19.41], [-0.93, 0.62, 20.45], [-0.43, 3.73, 20.45], [-4.77, 8.3, 20.96], [-2.04, 4.74, 20.96], [-4.77, 3.76, 20.96], [-2.04, 0.58, 20.96], [-3.65, 3.73, 21.47], [-3.16, 0.62, 21.47], [-1.8, 6.01, 22.52], [-5.02, 7.03, 22.52], [-0.68, 6.52, 22.55], [-3.41, 2.17, 22.74], [-3.41, 6.52, 23.53], [-0.68, 2.17, 23.72], [-1.8, 2.68, 23.75], [-5.02, 1.66, 23.75], [-3.71, 4.98, 24.84], [-3.14, 8.08, 24.8], [-2.06, 3.98, 25.24], [-4.75, 0.39, 25.33], [-2.02, 8.11, 25.28], [-4.76, 4.84, 25.43], [-0.89, 8.07, 25.76], [-0.43, 4.88, 25.81], [-4.5, 1.73, 26.85], [-2.26, 2.69, 26.84], [-3.36, 2.18, 26.88], [-0.59, 6.57, 27.02], [-0.51, 2.56, 27.56], [-3.24, 6.44, 28.11], [-4.36, 6.84, 28.05], [-2.06, 6.03, 28.18], [-0.08, 3.67, 29.05], [-1.3, 5.08, 29.62], [-4.74, 3.44, 29.92], [-3.78, 3.12, 30.58], [-9.06, 4.69, 7.44], [-7.45, 4.08, 8.2], [-10.15, 4.89, 7.87], [-5.85, 5.15, 8.3], [-9.77, 1.66, 9.76], [-7.53, 2.52, 9.3], [-8.69, 2.1, 9.54], [-5.94, 6.16, 9.92], [-6.04, 2.08, 10.45], [-8.78, 6.53, 10.69], [-9.89, 7.02, 10.74], [-7.68, 6.0, 10.74], [-6.36, 0.6, 11.79], [-5.86, 3.78, 11.69], [-10.18, 8.32, 12.28], [-7.48, 4.7, 12.33], [-10.21, 3.78, 12.23], [-7.47, 0.57, 12.31], [-9.11, 3.71, 12.76], [-8.57, 0.59, 12.83], [-7.24, 6.01, 13.82], [-10.46, 7.03, 13.82], [-6.13, 6.52, 13.86], [-8.85, 2.17, 14.05], [-8.85, 6.52, 14.84], [-6.13, 2.17, 15.02], [-7.24, 2.68, 15.06], [-10.46, 1.66, 15.06], [-9.1, 4.96, 16.11], [-8.61, 8.07, 16.11], [-7.49, 3.95, 16.61], [-10.22, 0.39, 16.61], [-7.49, 8.11, 16.61], [-10.22, 4.93, 16.61], [-6.38, 8.07, 17.12], [-5.88, 4.96, 17.12], [-9.97, 1.66, 18.17], [-7.74, 2.68, 18.17], [-8.85, 2.17, 18.2], [-6.13, 6.52, 18.39], [-6.13, 2.17, 19.18], [-8.85, 6.52, 19.37], [-9.97, 7.03, 19.41], [-7.74, 6.01, 19.41], [-6.38, 0.62, 20.45], [-5.88, 3.73, 20.45], [-10.22, 8.3, 20.96], [-7.49, 4.74, 20.96], [-10.22, 3.76, 20.96], [-7.49, 0.58, 20.96], [-9.1, 3.73, 21.47], [-8.61, 0.62, 21.47], [-7.24, 6.01, 22.52], [-10.46, 7.03, 22.52], [-6.13, 6.52, 22.55], [-8.85, 2.17, 22.74], [-8.85, 6.52, 23.53], [-6.13, 2.17, 23.72], [-7.24, 2.68, 23.75], [-10.46, 1.66, 23.75], [-9.11, 4.98, 24.78], [-8.54, 8.06, 24.79], [-7.52, 3.98, 25.22], [-10.16, 0.37, 25.28], [-7.44, 8.06, 25.31], [-10.22, 4.89, 25.29], [-6.32, 7.99, 25.8], [-5.82, 4.72, 26.05], [-9.9, 1.6, 26.85], [-7.74, 2.73, 26.84], [-8.8, 2.15, 26.89], [-6.04, 6.59, 27.21], [-5.91, 2.98, 27.43], [-8.73, 6.48, 28.15], [-9.87, 6.79, 28.01], [-7.53, 6.17, 28.36], [-5.69, 3.72, 29.22], [-7.17, 4.95, 29.81], [-9.85, 3.68, 29.55], [-8.75, 3.7, 30.05], [-6.96, 1.26, 53.04], [-8.02, 7.64, 52.21], [-8.03, 3.04, 52.14], [-6.92, 5.11, 52.59], [-4.45, 7.44, 50.74], [-5.82, 1.12, 50.6], [-0.28, 1.04, 50.56], [-9.86, 7.74, 50.33], [-7.13, 5.58, 48.63], [-8.49, 3.26, 48.47], [-8.47, 7.56, 48.44], [-7.17, 0.88, 48.3], [-9.89, 7.4, 46.57], [-5.76, 5.41, 46.39], [-0.31, 5.4, 46.4], [-4.43, 7.76, 46.23], [-7.16, 1.24, 44.49], [-8.49, 7.58, 44.34], [-8.48, 3.23, 44.33], [-7.17, 5.22, 44.16], [-4.45, 7.4, 42.43], [-0.31, 5.41, 42.26], [-5.76, 5.4, 42.26], [-9.88, 7.76, 42.1], [-7.16, 5.58, 40.36], [-8.49, 3.23, 40.2], [-8.48, 7.57, 40.19], [-7.17, 0.87, 40.02], [-9.89, 7.4, 38.29], [-5.76, 5.41, 38.12], [-0.31, 5.4, 38.12], [-4.43, 7.76, 37.96], [-7.2, 1.22, 36.24], [-8.51, 7.54, 36.06], [-8.46, 3.24, 36.07], [-7.13, 5.23, 35.9], [-4.49, 7.45, 34.24], [-5.9, 1.07, 33.93], [-5.7, 5.38, 33.99], [-9.89, 7.8, 33.78], [-7.24, 5.55, 32.23], [-8.38, 2.75, 32.07], [-8.02, 7.76, 32.39], [-6.86, 0.72, 31.42], [-1.52, 5.61, 53.04], [-2.57, 3.3, 52.21], [-2.58, 7.38, 52.14], [-1.47, 0.76, 52.59], [-9.9, 3.09, 50.74], [-0.37, 5.47, 50.6], [-5.72, 5.39, 50.56], [-4.41, 3.39, 50.33], [-1.68, 1.24, 48.63], [-3.04, 7.61, 48.47], [-3.02, 3.22, 48.44], [-1.72, 5.23, 48.3], [-4.45, 3.05, 46.57], [-0.31, 1.06, 46.39], [-5.76, 1.05, 46.4], [-9.88, 3.41, 46.23], [-1.71, 5.58, 44.49], [-3.04, 3.23, 44.34], [-3.03, 7.57, 44.33], [-1.72, 0.87, 44.16], [-9.89, 3.05, 42.43], [-5.76, 1.06, 42.26], [-0.31, 1.05, 42.26], [-4.43, 3.41, 42.1], [-1.71, 1.24, 40.36], [-3.04, 7.58, 40.2], [-3.03, 3.23, 40.19], [-1.72, 5.22, 40.02], [-4.45, 3.05, 38.29], [-0.31, 1.06, 38.12], [-5.76, 1.05, 38.12], [-9.88, 3.41, 37.96], [-1.68, 5.58, 36.2], [-3.04, 3.23, 36.06], [-3.02, 7.58, 36.07], [-1.7, 0.88, 35.89], [-9.87, 3.06, 34.17], [-0.22, 5.41, 33.96], [-0.33, 1.11, 33.96], [-4.47, 3.34, 33.86], [-1.47, 1.4, 31.91], [-2.77, 7.79, 32.28], [-2.93, 3.33, 32.06], [-1.77, 5.36, 31.89]], "relaxed_positions_A": [[-3.61, 4.69, 7.44], [-2.0, 4.08, 8.2], [-4.7, 4.89, 7.87], [-0.4, 5.15, 8.3], [-4.32, 1.66, 9.76], [-2.08, 2.52, 9.3], [-3.24, 2.1, 9.54], [-0.49, 6.16, 9.92], [-0.59, 2.08, 10.45], [-3.33, 6.53, 10.69], [-4.44, 7.02, 10.74], [-2.23, 6.0, 10.74], [-0.92, 0.6, 11.79], [-0.41, 3.78, 11.69], [-4.73, 8.32, 12.28], [-2.03, 4.7, 12.33], [-4.76, 3.78, 12.23], [-2.02, 0.57, 12.31], [-3.66, 3.71, 12.76], [-3.12, 0.59, 12.83], [-1.8, 6.01, 13.82], [-5.02, 7.03, 13.82], [-0.68, 6.52, 13.86], [-3.41, 2.17, 14.05], [-3.41, 6.52, 14.84], [-0.68, 2.17, 15.02], [-1.8, 2.68, 15.06], [-5.02, 1.66, 15.06], [-3.65, 4.96, 16.11], [-3.16, 8.07, 16.11], [-2.04, 3.95, 16.61], [-4.77, 0.39, 16.61], [-2.04, 8.11, 16.61], [-4.77, 4.93, 16.61], [-0.93, 8.07, 17.12], [-0.43, 4.96, 17.12], [-4.52, 1.66, 18.17], [-2.29, 2.68, 18.17], [-3.41, 2.17, 18.2], [-0.68, 6.52, 18.39], [-0.68, 2.17, 19.18], [-3.41, 6.52, 19.37], [-4.52, 7.03, 19.41], [-2.29, 6.01, 19.41], [-0.93, 0.62, 20.45], [-0.43, 3.73, 20.45], [-4.77, 8.3, 20.96], [-2.04, 4.74, 20.96], [-4.77, 3.76, 20.96], [-2.04, 0.58, 20.96], [-3.65, 3.73, 21.47], [-3.16, 0.62, 21.47], [-1.8, 6.01, 22.52], [-5.02, 7.03, 22.52], [-0.68, 6.52, 22.55], [-3.41, 2.17, 22.74], [-3.41, 6.52, 23.53], [-0.68, 2.17, 23.72], [-1.8, 2.68, 23.75], [-5.02, 1.66, 23.75], [-3.7, 4.97, 24.81], [-3.13, 8.1, 24.77], [-2.07, 3.98, 25.25], [-4.74, 0.39, 25.34], [-2.01, 8.1, 25.26], [-4.77, 4.85, 25.4], [-0.89, 8.03, 25.74], [-0.42, 4.87, 25.8], [-4.51, 1.77, 26.83], [-2.24, 2.67, 26.83], [-3.37, 2.2, 26.88], [-0.57, 6.54, 27.07], [-0.5, 2.61, 27.58], [-3.22, 6.47, 28.06], [-4.31, 6.94, 27.95], [-2.06, 5.99, 28.17], [-0.04, 3.76, 29.01], [-1.32, 5.08, 29.68], [-4.73, 3.47, 29.95], [-3.8, 3.14, 30.64], [-9.06, 4.69, 7.44], [-7.45, 4.08, 8.2], [-10.15, 4.89, 7.87], [-5.85, 5.15, 8.3], [-9.77, 1.66, 9.76], [-7.53, 2.52, 9.3], [-8.69, 2.1, 9.54], [-5.94, 6.16, 9.92], [-6.04, 2.08, 10.45], [-8.78, 6.53, 10.69], [-9.89, 7.02, 10.74], [-7.68, 6.0, 10.74], [-6.36, 0.6, 11.79], [-5.86, 3.78, 11.69], [-10.18, 8.32, 12.28], [-7.48, 4.7, 12.33], [-10.21, 3.78, 12.23], [-7.47, 0.57, 12.31], [-9.11, 3.71, 12.76], [-8.57, 0.59, 12.83], [-7.24, 6.01, 13.82], [-10.46, 7.03, 13.82], [-6.13, 6.52, 13.86], [-8.85, 2.17, 14.05], [-8.85, 6.52, 14.84], [-6.13, 2.17, 15.02], [-7.24, 2.68, 15.06], [-10.46, 1.66, 15.06], [-9.1, 4.96, 16.11], [-8.61, 8.07, 16.11], [-7.49, 3.95, 16.61], [-10.22, 0.39, 16.61], [-7.49, 8.11, 16.61], [-10.22, 4.93, 16.61], [-6.38, 8.07, 17.12], [-5.88, 4.96, 17.12], [-9.97, 1.66, 18.17], [-7.74, 2.68, 18.17], [-8.85, 2.17, 18.2], [-6.13, 6.52, 18.39], [-6.13, 2.17, 19.18], [-8.85, 6.52, 19.37], [-9.97, 7.03, 19.41], [-7.74, 6.01, 19.41], [-6.38, 0.62, 20.45], [-5.88, 3.73, 20.45], [-10.22, 8.3, 20.96], [-7.49, 4.74, 20.96], [-10.22, 3.76, 20.96], [-7.49, 0.58, 20.96], [-9.1, 3.73, 21.47], [-8.61, 0.62, 21.47], [-7.24, 6.01, 22.52], [-10.46, 7.03, 22.52], [-6.13, 6.52, 22.55], [-8.85, 2.17, 22.74], [-8.85, 6.52, 23.53], [-6.13, 2.17, 23.72], [-7.24, 2.68, 23.75], [-10.46, 1.66, 23.75], [-9.11, 4.97, 24.77], [-8.54, 8.08, 24.76], [-7.51, 3.99, 25.25], [-10.16, 0.35, 25.29], [-7.43, 8.07, 25.29], [-10.22, 4.88, 25.27], [-6.32, 8.0, 25.79], [-5.83, 4.77, 26.01], [-9.91, 1.63, 26.83], [-7.72, 2.71, 26.83], [-8.8, 2.16, 26.88], [-6.03, 6.6, 27.24], [-5.94, 2.92, 27.53], [-8.7, 6.53, 28.12], [-9.82, 6.91, 27.93], [-7.53, 6.16, 28.35], [-5.67, 3.78, 29.23], [-7.15, 5.01, 29.88], [-9.82, 3.73, 29.54], [-8.74, 3.72, 30.08], [-6.97, 1.27, 53.07], [-8.03, 7.65, 52.24], [-8.04, 3.04, 52.17], [-6.93, 5.12, 52.62], [-4.46, 7.44, 50.78], [-5.83, 1.12, 50.63], [-0.28, 1.05, 50.6], [-9.87, 7.74, 50.37], [-7.13, 5.59, 48.67], [-8.5, 3.27, 48.5], [-8.47, 7.57, 48.48], [-7.18, 0.89, 48.34], [-9.9, 7.4, 46.6], [-5.77, 5.41, 46.43], [-0.32, 5.4, 46.43], [-4.44, 7.76, 46.27], [-7.16, 1.24, 44.53], [-8.49, 7.58, 44.37], [-8.49, 3.23, 44.36], [-7.18, 5.23, 44.19], [-4.45, 7.4, 42.46], [-0.32, 5.41, 42.29], [-5.76, 5.4, 42.29], [-9.89, 7.76, 42.13], [-7.16, 5.59, 40.39], [-8.49, 3.24, 40.23], [-8.49, 7.58, 40.22], [-7.18, 0.88, 40.06], [-9.9, 7.4, 38.33], [-5.77, 5.41, 38.15], [-0.32, 5.4, 38.16], [-4.44, 7.76, 37.99], [-7.19, 1.23, 36.25], [-8.48, 7.54, 36.11], [-8.47, 3.23, 36.11], [-7.14, 5.22, 35.92], [-4.5, 7.42, 34.26], [-5.9, 1.05, 33.93], [-5.71, 5.37, 34.02], [-9.89, 7.83, 33.82], [-7.29, 5.56, 32.28], [-8.35, 2.73, 32.11], [-8.03, 7.8, 32.44], [-6.85, 0.7, 31.4], [-1.52, 5.62, 53.07], [-2.58, 3.3, 52.24], [-2.59, 7.39, 52.17], [-1.48, 0.77, 52.62], [-9.91, 3.1, 50.78], [-0.38, 5.47, 50.63], [-5.73, 5.4, 50.6], [-4.42, 3.4, 50.37], [-1.68, 1.24, 48.67], [-3.05, 7.61, 48.5], [-3.03, 3.22, 48.48], [-1.73, 5.24, 48.34], [-4.45, 3.05, 46.6], [-0.32, 1.07, 46.43], [-5.76, 1.06, 46.43], [-9.89, 3.41, 46.27], [-1.72, 5.59, 44.53], [-3.04, 3.24, 44.37], [-3.04, 7.58, 44.36], [-1.73, 0.88, 44.19], [-9.9, 3.05, 42.46], [-5.77, 1.07, 42.29], [-0.32, 1.06, 42.29], [-4.44, 3.41, 42.13], [-1.72, 1.24, 40.39], [-3.04, 7.58, 40.23], [-3.04, 3.23, 40.22], [-1.73, 5.23, 40.06], [-4.45, 3.05, 38.33], [-0.32, 1.07, 38.15], [-5.76, 1.06, 38.16], [-9.89, 3.41, 37.99], [-1.68, 5.6, 36.22], [-3.02, 3.25, 36.11], [-3.04, 7.58, 36.1], [-1.72, 0.89, 35.92], [-9.87, 3.06, 34.2], [-0.18, 5.41, 34.01], [-0.34, 1.12, 34.01], [-4.48, 3.34, 33.9], [-1.46, 1.41, 31.94], [-2.76, 7.79, 32.32], [-2.93, 3.32, 32.12], [-1.78, 5.35, 31.94]], "largest_force_eV_per_A": 0.076}, "notes_on_the_results": {"warnings": ["ZnCN₂'s bare levels, and so the dipole, are those of its partly filled plane, and may be far from a real surface's. So may the line-up, where the crystals hardly bond."]}, "run_times": ["structure search with the learned potential PET-MAD and D3 (248 atoms): 828 s on 16 vCPUs (Intel Xeon).", "r²SCAN+rVV10 potentials and edges of a bulk crystal in our DFT code, 2 runs (8 to 16 atoms): 9 to 10 s each on 16 vCPUs (AMD EPYC, Intel Xeon).", "HSE06 band edges of a bulk crystal in our DFT code, 2 runs (8 to 16 atoms): 12 to 15 s each on 16 vCPUs (AMD EPYC).", "r²SCAN+rVV10 relaxation of a slab in our DFT code, 5 runs (88 to 248 atoms): 95 to 827 s each on 16 vCPUs (AMD EPYC).", "r²SCAN+rVV10 single point of a slab in our DFT code, 5 runs (88 to 248 atoms): 218 to 602 s each on 16 vCPUs (Intel Xeon)."]}